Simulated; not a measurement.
{"formula": "KAlCr2O8", "space_group": "P-3m1", "property": "orbital make-up of the electronic states", "method": {"name": "r²SCAN, with Löwdin's projections of the states", "program": "our DFT code", "known_error": "In our tests on 61 crystals, our DFT code and VASP agreed within 0.05 eV on a centre and 1 point on a share nine times in ten, but another choice of orbitals often changes a share by 10 to 60% of itself, and typically moves a centre by 0.1 eV, or by 0.3 for an early metal's d and 0.7 for a metal's p."}, "notes": ["Our DFT code projects the states on free atoms' orbitals, made orthogonal by Löwdin's method, and our own script averages over energy, so counts and shares are approximate.", "A shell's centre is the mean energy of the middle 80% of its filled states, over all its element's atoms, and its marks are the means around their 10% and 90% points. Its count includes its share of the bonds, so a formally empty shell has one too.", "What a shell has below the lowest energy that is counted, as in the 2s bands of N, O and F, is left out, so its count can be short.", "Energies are from the valence-band top, and states are counted down to −12 eV, or −17 for K 3p. A shell may have gaps between its marks, so its centre is a mean and needn't be a level. Weight in a distant band can pull a mark far out, and the centre too.", "The shares of the highest filled and the lowest empty state are means over any states that are degenerate with them. Those within 0.3 eV can differ, since a flatter band nearby can outweigh that state.", "The rest of the states lies in shells that aren't named, such as most elements' outer s, or in no orbital, as between the atoms. Most metals' empty p shells aren't projected on, so their neighbours' counts and shares take in part of that weight.", "The remaining notes are on the crystal's structure and ground state.", "In a chromate or an alkali metal's vanadate, the gap in r²SCAN can be too wide, as four were by 15 to 23% in our tests."], "structure": {"cell": {"a": 5.314, "c": 7.139}, "sites": [["K", "1a", 0, 0, 0], ["Al", "1b", 0, 0, 0.5], ["Cr", "2d", "1/3", "2/3", 0.2688], ["O", "2d", "1/3", "2/3", 0.0453], ["O", "6i", 0.1635, 0.8365, 0.3424]], "relaxed_in": "r²SCAN", "starting_structure": "a guess, made by putting other elements into a known structure and scaling its cell"}, "values": {"filled_shells": {"K 3p": {"electrons_per_atom": 6.0, "centre_eV": -11.0, "lower_mark_eV": -11.0, "upper_mark_eV": -11.0}, "Al 3p": {"electrons_per_atom": 0.6, "centre_eV": -4.76, "lower_mark_eV": -5.3, "upper_mark_eV": -2.4}, "Cr 3d": {"electrons_per_atom": 3.9, "centre_eV": -3.99, "lower_mark_eV": -5.2, "upper_mark_eV": -2.8}, "O 2p": {"electrons_per_atom": 4.8, "centre_eV": -2.48, "lower_mark_eV": -4.9, "upper_mark_eV": -0.5}}, "shares_within_0.3_eV_of_the_valence_band_top_percent": {"O 2p": 99, "Cr 3d": 1, "the rest": 1}, "shares_within_0.3_eV_of_the_conduction_band_bottom_percent": {"Cr 3d": 54, "O 2p": 38, "Al 3p": 1, "the rest": 7}, "shares_of_the_highest_filled_state_percent": {"O 2p": 100}, "shares_of_the_lowest_empty_state_percent": {"Cr 3d": 57, "O 2p": 37, "the rest": 6}}, "ground_state": {"method": "r²SCAN", "program": "our DFT code", "energy_above_hull_meV_per_atom": 0, "magnetic_order": "none"}, "notes_on_the_results": {"notes": ["The highest energy at which K 3p holds most of the states is −10.93 eV, and the next band begins 4.55 eV above that."]}, "run_times": {"this_property": ["Our DFT code, r²SCAN single point with density of states (12 atoms, 144 k-points, 1,152-point k-mesh for the density of states): 11 s on 16 vCPUs (Intel Xeon)."]}}